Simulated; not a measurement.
{"formula": "La5Ni6Ga11", "space_group": "Cmmm", "property": "orbital make-up of the electronic states", "method": {"name": "r²SCAN, with Löwdin's projections of the states", "program": "our DFT code", "known_error": "In our tests on 61 crystals, our DFT code and VASP agreed within 0.05 eV on a centre and 1 point on a share nine times in ten, but another choice of orbitals often changes a share by 10 to 60% of itself, and typically moves a centre by 0.1 eV, or by 0.3 for an early metal's d and 0.7 for a metal's p."}, "notes": ["Our DFT code projects the states on free atoms' orbitals, made orthogonal by Löwdin's method, and our own script averages over energy, so counts and shares are approximate.", "A shell's centre is the mean energy of the middle 80% of its filled states, over all its element's atoms, and its marks are the means around their 10% and 90% points. Its count includes its share of the bonds, so a formally empty shell has one too.", "Energies are from the Fermi level, and states are counted down to −12 eV, or −17 for La 5d, Ga 4s and Ga 4p. A shell may have gaps between its marks, so its centre is a mean and needn't be a level. Weight in a distant band can pull a mark far out, and the centre too.", "Densities of states are of both spins, and are converged to about 5%, except beside narrow peaks and in dips. Those at the Fermi level are averaged over about 0.1 eV, so beside a steep edge they take in its tail.", "The rest of the states lies in shells that aren't named, such as most elements' outer s, or in no orbital, as between the atoms. Most metals' empty p shells aren't projected on, so their neighbours' counts and shares take in part of that weight.", "The d shell of La is wide enough to take in part of the neighbours' states, so its weight in the filled states and at the Fermi level can be too high.", "The f shell of La is empty in the free atom, so its count is mixed in from other states, and its weight in the filled states and at the Fermi level depends much on the projection."], "values": {"filled_shells": {"La 5d": {"electrons_per_atom": 2.3, "centre_eV": -2.84, "lower_mark_eV": -7.0, "upper_mark_eV": -0.6}, "La 4f": {"electrons_per_atom": 0.2, "centre_eV": -1.76, "lower_mark_eV": -4.3, "upper_mark_eV": -0.4}, "Ni 3d": {"electrons_per_atom": 8.8, "centre_eV": -2.13, "lower_mark_eV": -3.1, "upper_mark_eV": -1.2}, "Ga 4s": {"electrons_per_atom": 1.1, "centre_eV": -6.53, "lower_mark_eV": -9.0, "upper_mark_eV": -2.8}, "Ga 4p": {"electrons_per_atom": 2.1, "centre_eV": -3.04, "lower_mark_eV": -7.3, "upper_mark_eV": -0.8}}, "states_at_the_fermi_level_per_eV_per_atom": 0.35, "mean_states_per_eV_per_atom_in_ranges_from_the_fermi_level": {"−1.5 to 0 eV": 0.61, "−0.3 to 0 eV": 0.33, "0 to 0.3 eV": 0.38, "0 to 1.5 eV": 0.52}, "shares_at_the_fermi_level_percent": {"Ga 4p": 32, "La 5d": 25, "Ni 3d": 23, "Ga 4s": 6, "La 4f": 4, "the rest": 11}, "states_at_the_fermi_level_per_eV_per_atom_of_its_element": {"La 5d": 0.38, "La 4f": 0.057, "Ni 3d": 0.29, "Ga 4s": 0.043, "Ga 4p": 0.22}}, "structure": {"cell": {"a": 13.653, "b": 14.04, "c": 4.199}, "sites": [["La", "2a", 0, 0, 0], ["La", "8q", 0.144, 0.3292, 0.5], ["Ni", "4i", 0, 0.4129, 0], ["Ni", "8q", 0.0894, 0.1385, 0.5], ["Ga", "2c", 0.5, 0, 0.5], ["Ga", "4g", 0.3287, 0, 0], ["Ga", "4h", 0.1967, 0, 0.5], ["Ga", "4i", 0, 0.2243, 0], ["Ga", "8p", 0.1853, 0.1484, 0]], "relaxed_in": "r²SCAN", "starting_structure": "a guess, made by putting other elements into another crystal's structure, and relaxing or resizing it with learned potentials"}, "ground_state": {"method": "r²SCAN", "program": "our DFT code", "energy_above_hull_meV_per_atom": 51, "magnetic_order": "none"}, "notes_on_the_results": {"notes": ["Within 1.5 eV of the Fermi level the density of states, per eV and atom and averaged over about 0.1 eV, is highest (1.06) at the lower end of that range. Within 1.5 eV of the Fermi level it is lowest (0.33) at −0.25 eV."]}, "run_times": {"this_property": ["Our DFT code, r²SCAN single point with density of states (22 atoms, 144 k-points, 784-point k-mesh for the density of states): 68 s on 16 vCPUs (AMD EPYC)."]}}